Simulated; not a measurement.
{"formula": "MgRu2Al10", "space_group": "Cmcm", "property": "Bader charges", "method": {"name": "r²SCAN, with Bader's analysis of the density", "program": "our DFT code", "known_error": "In our tests on over 100 crystals, our DFT code's and VASP's mean charges of an element differed by 0.01 e in the median, and by about 0.3 e at most, in perchlorates, where our DFT code's match a calculation with all the electrons."}, "notes": ["Sites are numbered by element in the order of the structure's list, and are given only where an element's atoms differ by 0.05 e or more.", "A Bader charge is not an oxidation state: in a salt it's usually smaller, and in an alloy it also counts how the atoms share the space.", "Our own script averages the atoms' charges, and gives any maximum of the density on a bond between two like atoms of a non-metal or metalloid to those atoms.", "Electrons between the atoms, as in an electride, count as an atom's unless the density has a maximum there."], "structure": {"cell": {"a": 9.063, "b": 10.144, "c": 8.979}, "sites": [["Mg", "4c", 0, 0.1344, 0.25], ["Ru", "8d", 0.25, 0.25, 0], ["Al", "8e", 0.2295, 0, 0], ["Al", "8f", 0, 0.1465, 0.5974], ["Al", "8f", 0, 0.3737, 0.0398], ["Al", "8g", 0.1516, 0.6295, 0.25], ["Al", "8g", 0.2167, 0.3627, 0.25]], "relaxed_in": "r²SCAN", "starting_structure": "a guess, made by putting other elements into a known structure and scaling its cell"}, "values": {"mean_charges_e": {"Mg": 1.63, "Ru": -5.61, "Al": 0.96}, "charges_of_unlike_sites_e": {"Al1": 1.32, "Al2": 0.77, "Al3": 0.95, "Al4": 0.78, "Al5": 0.98}, "mean_basin_volumes_Å3": {"Mg": 6.6, "Ru": 39.9, "Al": 12.0}}, "ground_state": {"method": "r²SCAN", "program": "our DFT code", "energy_above_hull_meV_per_atom": 9, "magnetic_order": "none"}, "run_times": {"this_property": ["Our DFT code, r²SCAN single point with Bader charges (26 atoms, 240 k-points): 56 s on 16 vCPUs (AMD EPYC)."]}}